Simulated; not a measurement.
{"material": "Fm-3m HfO₂(110) on P4₂/mnm GeO₂(110)", "family": "junctions of semiconductors and insulators", "design": {"substrate": "GeO2", "film": "HfO2 Fm-3m", "fit": 1}, "method": "One abrupt interface between two stoichiometric slabs in vacuum, at 0 K, with the film strained to the substrate. Indices are on the axes of each space group's standard setting. Each crystal was relaxed beforehand in r²SCAN+rVV10 in VASP. The learned potential PET-MAD ranked its faces and endings, and with D3 chose the arrangement, and but for magnetic metals and some other magnets set the film's thinning and inner displacements and each slab's far face, which DFT holds as they are. r²SCAN+rVV10 in our DFT code (PAW, 480 eV, dipole correction) relaxed up to 6 Å on each side of the interface, and the same atoms of each slab alone, for up to three pairs of endings. The values are those of the pair with the highest work of separation less the cost of its two cuts, which is the potential's less what the bare slabs gain in DFT. Band edges are those of the unstrained bulk crystals in HSE06, plus any spin–orbit shift from r²SCAN in VASP, lined up by the atoms' potentials in each slab's middle, and followed to the interface along any field there.", "check_against_measurements": {"summary": "The valence offsets were compared with published measurements on 103 pairs, whatever face was measured, and the conduction offsets on 40, many of them derived from measured gaps. They were 0.91 and 0.93 eV off (root mean square). Half of the valence offsets were within 0.38 eV, but 19 missed by over 1 eV, and the worst by 3.9 eV. Sorted afterwards, those with a face that is said to be made neutral by a partly filled plane, or with a warning of a field, did no better than predicting no change, and those with a gap of over 6 eV were about 1.2 eV off. The work and the dipole are unchecked. About a fifth of the library was added after this comparison: most of its magnets, ordered alloys and semimetals, every crystal of over 24 atoms, and those with Pr, Nd or a noble gas.", "properties": {"valence offset": {"bar": "missed, with a mean error in a change of 0.92 eV, against a bar of 0.35 and 1.76 for predicting no change", "least_change_taken_as_resolved": "0.95 eV"}, "conduction offset": {"bar": "missed, with a mean error in a change of 0.70 eV, against a bar of 0.35 and 1.42 for predicting no change", "least_change_taken_as_resolved": "0.95 eV"}}}, "known_limit": "Our DFT code often warns that a k-mesh, which is shifted off Γ, lacks the crystal's symmetry. For 107 bulk crystals with that warning, the HSE06 gaps were within 0.1 eV of VASP's. Its effect on the slabs is untested.", "warnings": ["Nothing tests how far the two crystals would react in time, or whether this interface could be grown. Other faces, endings or oxygen contents can give very different values."], "caution": "Some of these results are doubtful; see the notes after them.", "substrate": {"formula": "GeO2", "space_group": "P4_2/mnm", "lattice_lengths_A": [4.4, 4.4, 2.875], "face": "(110)", "cells_in_the_ending": 1, "outer_planes_before_relaxing": "O, Ge₂O₂ at 1.2 Å, O at 2.4 Å", "on_the_relaxed_bare_face": "each element's outermost atom lies at a depth of 0.0 Å for O and 1.1 Å for Ge", "hse06_gap_eV": 3.75, "r2scan_rvv10_gap_without_spin_orbit_coupling_eV": 2.51, "spin_orbit_coupling_included": true, "bare_ionisation_energy_eV": 9.32, "bare_electron_affinity_eV": 5.57}, "film": {"formula": "HfO2", "space_group": "Fm-3m", "lattice_lengths_A": [5.038, 5.038, 5.038], "face": "(110)", "cells_in_the_ending": 1, "outer_planes_before_relaxing": "HfO₂, HfO₂ at 1.8 Å", "on_the_relaxed_bare_face": "each element's outermost atom lies at a depth of 0.0 Å for O and 0.3 Å for Hf", "note": "The lattice lengths are the unstrained crystal's, and the bare levels the strained film's.", "hse06_gap_eV": 5.43, "r2scan_rvv10_gap_without_spin_orbit_coupling_eV": 4.29, "spin_orbit_coupling_included": true, "bare_ionisation_energy_eV": 6.68, "bare_electron_affinity_eV": 1.25}, "fit": "3 cells of HfO₂(110) on 3 of GeO₂(110), with [1-1-2] along [1-10], in 53.7 Å² and 207 atoms; the film is strained by +0.8% and −1.1% in the plane and +0.4% along its normal", "values": {"valence_offset_eV": 0.76, "conduction_offset_eV": 2.44, "work_of_separation_J_per_m2": 1.51, "shortest_distance_across_A": 1.74, "interface_dipole_eV": -1.87, "alignment": "staggered (type II), with the lower conduction edge in GeO₂ and the higher valence edge in HfO₂"}, "standard_errors": {}, "definitions": {"valence_offset_eV": "The film's valence edge less the substrate's.", "conduction_offset_eV": "The film's conduction edge less the substrate's.", "work_of_separation_J_per_m2": "The energy to part the interface into two relaxed slabs, with the film still strained.", "shortest_distance_across_A": "The shortest distance between an atom of the substrate and one of the film.", "interface_dipole_eV": "How far joining raises the film's levels against the substrate's, from where a common vacuum level puts them."}, "search": ["the learned potential PET-MAD, with D3's dispersion, relaxed 32 placings, and has a work of separation of 1.43 J/m² for this one", "GeO₂ ends, before relaxing and in one cell of its face, in O, Ge₂O₂ at 1.2 Å, O at 2.4 Å", "HfO₂ ends, before relaxing and in one cell of its face, in HfO₂, HfO₂ at 1.8 Å"], "other_endings": [], "bonding": "shortest distance across 1.74 Å (O–Ge, the film's atom first); contacts within 1.17 times their covalent radii and 0.7 Å of both atoms' shortest: O–Ge 1.9 per nm² at 1.74 Å, Hf–O 3.7 per nm² at 2.19–2.34 Å", "structure": {"cell_A": [[0.0, 6.222, 0.0], [-8.626, 0.0, 0.0], [0.0, 0.0, 51.84]], "symbols": "O Ge Ge O O O O Ge Ge O O O O Ge Ge O O O O Ge Ge O O O O Ge Ge O O O O Ge Ge O O O O Ge Ge O O O O Ge Ge O O O O Ge Ge O O O O Ge Ge O O O O Ge Ge O O O O Ge Ge O O O O Ge Ge O O O O Ge Ge O O O O Ge Ge O O O O Ge Ge O O O O Ge Ge O O O O Ge Ge O O O Hf O O Hf O O Hf O O Hf O O Hf O O Hf O O Hf O O Hf O O Hf O O Hf O O Hf O O Hf O O Hf O O Hf O O Hf O O Hf O O Hf O O Hf O O Hf O O Hf O O Hf O O Hf O O Hf O O Hf O O Hf O O Hf O O Hf O O Hf O O Hf O O Hf O O Hf O O Hf O O Hf O O", "substrate_atoms": 108, "positions_from_the_learned_potential_A": [[-5.75, 0.0, 6.8], [-5.75, 3.11, 8.18], [-4.32, 6.22, 7.87], [-4.31, 1.96, 7.9], [-4.31, 4.26, 7.89], [-5.75, 6.22, 9.24], [-5.75, 3.11, 9.98], [-5.75, 6.22, 11.11], [-4.31, 3.11, 11.22], [-4.31, 5.0, 11.17], [-4.31, 1.22, 11.16], [-5.75, 3.11, 12.37], [-5.75, 0.0, 13.07], [-5.75, 3.11, 14.28], [-4.31, 0.0, 14.28], [-4.31, 1.9, 14.28], [-4.31, 4.32, 14.28], [-5.75, 0.0, 15.49], [-5.75, 3.11, 16.18], [-5.75, 0.0, 17.39], [-4.31, 3.11, 17.39], [-4.31, 5.01, 17.39], [-4.31, 1.21, 17.39], [-5.75, 3.11, 18.6], [-5.75, 0.0, 19.29], [-5.76, 3.11, 20.5], [-4.28, 0.0, 20.49], [-4.31, 1.9, 20.5], [-4.31, 4.33, 20.51], [-5.78, 0.02, 21.64], [-5.78, 3.09, 22.38], [-5.74, 6.21, 23.41], [-4.35, 3.12, 23.65], [-4.39, 5.03, 23.59], [-4.36, 1.18, 23.68], [-5.73, 3.04, 24.82], [-2.88, 0.0, 6.8], [-2.88, 3.11, 8.18], [-1.44, 6.22, 7.87], [-1.44, 1.96, 7.9], [-1.44, 4.26, 7.89], [-2.87, 6.22, 9.24], [-2.88, 3.11, 9.98], [-2.88, 6.22, 11.11], [-1.44, 3.11, 11.22], [-1.44, 5.0, 11.17], [-1.44, 1.22, 11.16], [-2.88, 3.11, 12.37], [-2.88, 0.0, 13.07], [-2.88, 3.11, 14.28], [-1.44, 0.0, 14.28], [-1.44, 1.9, 14.28], [-1.44, 4.32, 14.28], [-2.88, 0.0, 15.49], [-2.88, 3.11, 16.18], [-2.88, 0.0, 17.39], [-1.44, 3.11, 17.39], [-1.44, 5.01, 17.39], [-1.44, 1.21, 17.39], [-2.88, 3.11, 18.6], [-2.88, 0.0, 19.29], [-2.87, 3.11, 20.53], [-1.46, 0.0, 20.5], [-1.43, 1.9, 20.51], [-1.43, 4.32, 20.53], [-2.87, 0.01, 21.75], [-2.87, 3.08, 22.43], [-2.88, 6.21, 23.81], [-1.44, 3.12, 23.71], [-1.36, 5.03, 23.67], [-1.4, 1.19, 23.74], [-2.93, 3.31, 24.83], [-0.0, 0.0, 6.8], [-0.0, 3.11, 8.18], [-7.19, 6.22, 7.87], [-7.19, 1.96, 7.9], [-7.19, 4.26, 7.89], [-8.63, 6.22, 9.24], [-0.0, 3.11, 9.98], [-0.0, 6.22, 11.11], [-7.19, 3.11, 11.22], [-7.19, 5.0, 11.17], [-7.19, 1.22, 11.16], [0.0, 3.11, 12.37], [0.0, 0.0, 13.07], [0.0, 3.11, 14.28], [-7.19, 0.0, 14.28], [-7.19, 1.9, 14.28], [-7.19, 4.32, 14.28], [0.0, 0.0, 15.49], [0.0, 3.11, 16.18], [0.0, 0.0, 17.39], [-7.19, 3.11, 17.39], [-7.19, 5.01, 17.39], [-7.19, 1.21, 17.39], [0.0, 3.11, 18.6], [0.0, 0.0, 19.29], [-8.62, 3.11, 20.52], [-7.19, 0.01, 20.41], [-7.2, 1.9, 20.49], [-7.2, 4.33, 20.5], [-8.6, 0.02, 21.68], [-8.6, 3.09, 22.47], [-0.0, 0.01, 23.47], [-7.16, 3.1, 23.73], [-7.19, 5.05, 23.78], [-7.17, 1.14, 23.78], [-8.61, 3.04, 24.92], [-6.01, 0.43, 44.7], [-3.84, 0.45, 44.97], [-2.35, 2.62, 45.04], [-3.11, 1.51, 43.4], [-3.89, 3.47, 43.18], [-2.45, 5.58, 43.11], [-2.83, 4.98, 41.13], [-3.44, 1.04, 41.33], [-2.0, 3.11, 41.19], [-2.87, 1.86, 39.46], [-0.7, 1.86, 39.46], [-5.03, 1.86, 39.46], [-2.87, 4.97, 37.67], [-3.58, 0.82, 37.67], [-2.16, 2.9, 37.67], [-2.87, 1.86, 35.88], [-0.7, 1.86, 35.88], [-2.16, 6.01, 35.88], [-2.87, 4.97, 34.09], [-3.58, 0.82, 34.09], [-2.16, 2.9, 34.09], [-2.87, 1.86, 32.3], [-0.7, 1.86, 32.3], [-2.16, 6.01, 32.3], [-2.85, 5.03, 30.49], [-3.44, 0.9, 30.59], [-2.05, 3.04, 30.45], [-2.81, 1.87, 28.82], [-0.65, 1.62, 28.86], [-2.43, 5.93, 28.48], [-2.95, 4.56, 26.77], [-2.95, 6.12, 25.55], [-2.16, 2.54, 27.05], [-0.26, 2.5, 44.7], [-6.71, 2.52, 44.97], [-5.22, 4.69, 45.04], [-5.99, 3.59, 43.4], [-6.77, 5.55, 43.18], [-5.33, 1.44, 43.11], [-5.71, 0.83, 41.13], [-6.32, 3.11, 41.33], [-4.87, 5.19, 41.19], [-5.74, 3.94, 39.46], [-3.58, 3.93, 39.46], [-7.91, 3.94, 39.46], [-5.74, 0.83, 37.67], [-6.45, 2.9, 37.67], [-5.03, 4.97, 37.67], [-5.74, 3.94, 35.88], [-3.58, 3.93, 35.88], [-5.03, 1.86, 35.88], [-5.74, 0.83, 34.09], [-6.45, 2.9, 34.09], [-5.03, 4.97, 34.09], [-5.74, 3.94, 32.3], [-3.58, 3.93, 32.3], [-5.03, 1.86, 32.3], [-5.72, 0.85, 30.55], [-6.29, 3.01, 30.39], [-4.98, 5.13, 30.46], [-5.82, 4.08, 28.61], [-3.76, 3.75, 28.67], [-4.84, 1.39, 28.61], [-6.04, 0.77, 27.13], [-6.55, 2.77, 27.24], [-5.06, 5.2, 26.94], [-3.13, 4.58, 44.7], [-0.96, 4.6, 44.97], [-8.1, 0.55, 45.04], [-0.24, 5.66, 43.4], [-1.02, 1.4, 43.18], [-8.2, 3.51, 43.11], [-8.58, 2.91, 41.13], [-0.57, 5.19, 41.33], [-7.75, 1.04, 41.19], [-8.62, 6.01, 39.46], [-6.45, 6.01, 39.46], [-2.16, 6.01, 39.46], [-8.62, 2.9, 37.67], [-0.7, 4.97, 37.67], [-7.91, 0.83, 37.67], [-8.62, 6.01, 35.88], [-6.45, 6.01, 35.88], [-7.91, 3.94, 35.88], [-8.62, 2.9, 34.09], [-0.7, 4.97, 34.09], [-7.91, 0.83, 34.09], [-8.62, 6.01, 32.3], [-6.45, 6.01, 32.3], [-7.91, 3.94, 32.3], [-8.54, 2.84, 30.53], [-0.72, 5.27, 30.42], [-7.71, 1.04, 30.77], [-0.28, 5.82, 28.38], [-6.76, 5.98, 28.75], [-8.11, 3.87, 28.74], [-0.08, 2.74, 27.06], [-0.89, 4.69, 26.83], [-8.04, 0.72, 26.74]], "relaxed_positions_A": [[-5.75, 0.0, 6.8], [-5.75, 3.11, 8.18], [-4.32, 6.22, 7.87], [-4.31, 1.96, 7.9], [-4.31, 4.26, 7.89], [-5.75, 6.22, 9.24], [-5.75, 3.11, 9.98], [-5.75, 6.22, 11.11], [-4.31, 3.11, 11.22], [-4.31, 5.0, 11.17], [-4.31, 1.22, 11.16], [-5.75, 3.11, 12.37], [-5.75, 0.0, 13.07], [-5.75, 3.11, 14.28], [-4.31, 0.0, 14.28], [-4.31, 1.9, 14.28], [-4.31, 4.32, 14.28], [-5.75, 0.0, 15.49], [-5.75, 3.11, 16.18], [-5.75, 0.0, 17.39], [-4.31, 3.11, 17.39], [-4.31, 5.01, 17.39], [-4.31, 1.21, 17.39], [-5.75, 3.11, 18.6], [-5.75, 0.0, 19.29], [-5.76, 3.11, 20.51], [-4.28, 0.0, 20.5], [-4.31, 1.9, 20.49], [-4.31, 4.32, 20.51], [-5.78, 0.02, 21.64], [-5.79, 3.09, 22.38], [-5.74, 6.21, 23.41], [-4.35, 3.12, 23.67], [-4.39, 5.03, 23.58], [-4.36, 1.18, 23.68], [-5.74, 3.04, 24.82], [-2.88, 0.0, 6.8], [-2.88, 3.11, 8.18], [-1.44, 6.22, 7.87], [-1.44, 1.96, 7.9], [-1.44, 4.26, 7.89], [-2.87, 6.22, 9.24], [-2.88, 3.11, 9.98], [-2.88, 6.22, 11.11], [-1.44, 3.11, 11.22], [-1.44, 5.0, 11.17], [-1.44, 1.22, 11.16], [-2.88, 3.11, 12.37], [-2.88, 0.0, 13.07], [-2.88, 3.11, 14.28], [-1.44, 0.0, 14.28], [-1.44, 1.9, 14.28], [-1.44, 4.32, 14.28], [-2.88, 0.0, 15.49], [-2.88, 3.11, 16.18], [-2.88, 0.0, 17.39], [-1.44, 3.11, 17.39], [-1.44, 5.01, 17.39], [-1.44, 1.21, 17.39], [-2.88, 3.11, 18.6], [-2.88, 0.0, 19.29], [-2.87, 3.1, 20.54], [-1.46, 0.0, 20.51], [-1.43, 1.9, 20.5], [-1.43, 4.32, 20.52], [-2.87, 0.01, 21.75], [-2.87, 3.09, 22.43], [-2.88, 6.21, 23.83], [-1.44, 3.12, 23.72], [-1.36, 5.03, 23.66], [-1.4, 1.19, 23.74], [-2.93, 3.3, 24.83], [-0.0, 0.0, 6.8], [-0.0, 3.11, 8.18], [-7.19, 6.22, 7.87], [-7.19, 1.96, 7.9], [-7.19, 4.26, 7.89], [-8.63, 6.22, 9.24], [-0.0, 3.11, 9.98], [-0.0, 6.22, 11.11], [-7.19, 3.11, 11.22], [-7.19, 5.0, 11.17], [-7.19, 1.22, 11.16], [0.0, 3.11, 12.37], [0.0, 0.0, 13.07], [0.0, 3.11, 14.28], [-7.19, 0.0, 14.28], [-7.19, 1.9, 14.28], [-7.19, 4.32, 14.28], [0.0, 0.0, 15.49], [0.0, 3.11, 16.18], [0.0, 0.0, 17.39], [-7.19, 3.11, 17.39], [-7.19, 5.01, 17.39], [-7.19, 1.21, 17.39], [0.0, 3.11, 18.6], [0.0, 0.0, 19.29], [-8.62, 3.11, 20.53], [-7.2, 0.01, 20.41], [-7.2, 1.9, 20.48], [-7.2, 4.33, 20.5], [-8.6, 0.01, 21.68], [-8.61, 3.1, 22.46], [-0.0, 0.01, 23.48], [-7.17, 3.1, 23.73], [-7.19, 5.05, 23.77], [-7.17, 1.14, 23.76], [-8.61, 3.04, 24.91], [-6.0, 0.43, 44.7], [-3.83, 0.45, 44.97], [-2.34, 2.62, 45.05], [-3.1, 1.51, 43.41], [-3.88, 3.47, 43.19], [-2.44, 5.59, 43.11], [-2.82, 4.98, 41.14], [-3.43, 1.04, 41.34], [-1.99, 3.12, 41.19], [-2.86, 1.86, 39.46], [-0.69, 1.86, 39.46], [-5.02, 1.86, 39.46], [-2.86, 4.97, 37.67], [-3.57, 0.82, 37.67], [-2.15, 2.9, 37.67], [-2.86, 1.86, 35.88], [-0.69, 1.86, 35.88], [-2.15, 6.01, 35.88], [-2.86, 4.97, 34.1], [-3.57, 0.82, 34.1], [-2.15, 2.9, 34.1], [-2.86, 1.86, 32.31], [-0.69, 1.86, 32.31], [-2.15, 6.01, 32.31], [-2.84, 5.03, 30.51], [-3.43, 0.9, 30.6], [-2.04, 3.04, 30.45], [-2.8, 1.86, 28.83], [-0.64, 1.62, 28.86], [-2.43, 5.92, 28.48], [-2.94, 4.56, 26.8], [-2.95, 6.12, 25.57], [-2.15, 2.55, 27.06], [-0.25, 2.5, 44.7], [-6.7, 2.52, 44.97], [-5.21, 4.69, 45.05], [-5.98, 3.59, 43.41], [-6.76, 5.55, 43.19], [-5.32, 1.44, 43.11], [-5.7, 0.83, 41.14], [-6.31, 3.11, 41.34], [-4.86, 5.19, 41.19], [-5.73, 3.94, 39.46], [-3.57, 3.94, 39.46], [-7.9, 3.94, 39.46], [-5.73, 0.83, 37.67], [-6.44, 2.9, 37.67], [-5.02, 4.97, 37.67], [-5.73, 3.94, 35.88], [-3.57, 3.94, 35.88], [-5.02, 1.86, 35.88], [-5.73, 0.83, 34.1], [-6.44, 2.9, 34.1], [-5.02, 4.97, 34.1], [-5.73, 3.94, 32.31], [-3.57, 3.94, 32.31], [-5.02, 1.86, 32.31], [-5.71, 0.85, 30.55], [-6.28, 3.02, 30.39], [-4.96, 5.13, 30.45], [-5.82, 4.09, 28.62], [-3.76, 3.73, 28.67], [-4.82, 1.37, 28.61], [-6.03, 0.76, 27.14], [-6.55, 2.76, 27.25], [-5.05, 5.2, 26.94], [-3.12, 4.58, 44.7], [-0.95, 4.6, 44.97], [-8.09, 0.55, 45.05], [-0.23, 5.66, 43.41], [-1.01, 1.4, 43.19], [-8.19, 3.51, 43.11], [-8.57, 2.91, 41.14], [-0.56, 5.19, 41.34], [-7.74, 1.04, 41.19], [-8.61, 6.01, 39.46], [-6.44, 6.01, 39.46], [-2.15, 6.01, 39.46], [-8.61, 2.9, 37.67], [-0.69, 4.97, 37.67], [-7.9, 0.83, 37.67], [-8.61, 6.01, 35.88], [-6.44, 6.01, 35.88], [-7.9, 3.94, 35.88], [-8.61, 2.9, 34.1], [-0.69, 4.97, 34.1], [-7.9, 0.83, 34.1], [-8.61, 6.01, 32.31], [-6.44, 6.01, 32.31], [-7.9, 3.94, 32.31], [-8.53, 2.84, 30.54], [-0.72, 5.28, 30.42], [-7.7, 1.04, 30.77], [-0.27, 5.82, 28.39], [-6.76, 5.99, 28.76], [-8.11, 3.88, 28.74], [-0.07, 2.74, 27.07], [-0.87, 4.69, 26.83], [-8.03, 0.72, 26.73]], "largest_force_eV_per_A": 0.123}, "notes_on_the_results": {"warnings": ["The joined cell has rearranged, moving an atom of O in HfO₂ by 1.8 Å, and another search could end elsewhere.", "The crystals have begun to react or mix, and the values include that. These atoms have lost at least half of their shortest bonds to their own crystal, and are bonded to the other: 1 O of HfO₂ (from Hf to Ge)."]}, "run_times": ["structure search with the learned potential PET-MAD and D3 (207 atoms): 869 s on 16 vCPUs (AMD EPYC).", "r²SCAN+rVV10 potentials and edges of a bulk crystal in our DFT code, 2 runs (3 to 6 atoms): 4 to 7 s each on 16 vCPUs (AMD EPYC, Intel Xeon).", "HSE06 band edges of a bulk crystal in our DFT code, 2 runs (3 to 6 atoms): 5 to 8 s each on 16 vCPUs (AMD EPYC, Intel Xeon).", "r²SCAN+rVV10 relaxation of a slab in our DFT code, 3 runs (99 to 207 atoms): 127 to 1,696 s each on 16 vCPUs (Intel Xeon).", "r²SCAN+rVV10 single point of a slab in our DFT code, 3 runs (99 to 207 atoms): 82 to 423 s each on 16 vCPUs (Intel Xeon)."]}